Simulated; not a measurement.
{"formula": "LaTi2Zn9", "space_group": "R-3m", "property": "magnetic ground state among collinear orders", "method": {"name": "r²SCAN", "program": "dft", "known_error": "On metals with no moment on V to Ni or in an f shell in our tests, it told rightly whether a magnet has a net moment or is an antiferromagnet in 4 of 7, gave moments to 7 of 18 that have no magnetic order, and made weak magnets' moments several times too large. Its competing phases and elements may have used any of our builds. Put on one zero, their energies agreed within 0.13 meV per atom in nine of ten, but about one magnetic run in fifty ended in another state."}, "notes": ["The moments are spins alone, and a site's is that within a sphere whose radius is about 0.4 of its atom's shortest bond.", "r²SCAN can give a metal moments that are too large, or that the real one lacks, and can choose the wrong order."], "caution": "Some of these results are doubtful; see the notes after them.", "structure": {"cell": {"a": 5.19, "c": 25.029}, "sites": [["La", "3a", 0, 0, 0], ["Ti", "6c", 0, 0, 0.1482], ["Zn", "3b", 0, 0, 0.5], ["Zn", "6c", 0, 0, 0.3352], ["Zn", "18h", 0.1629, 0.8371, 0.2459]], "relaxed_in": "r²SCAN", "starting_structure": "a guess, made by putting other elements into a known structure and scaling its cell"}, "values": {"magnetic_order": "antiferromagnetic", "kind_of_order_is_decided_in_this_method": false, "net_moment_μB_per_formula_unit": 0.0, "site_moments_μB": {"Ti": [1.1, -1.1]}, "list_of_orders": [{"order": "the ground state's order (spins opposed in none of the Ti–Ti pairs at 3.15 Å and all at 7.36 Å)", "energy_meV_per_magnetic_atom": -5.9}, {"order": "parallel spins", "energy_meV_per_magnetic_atom": 0}, {"order": "spins opposed in 1/6 of the Ti–Ti pairs at 3.15 Å and all at 7.36 Å", "energy_meV_per_magnetic_atom": 23}, {"order": "spins opposed in 1/3 of the Ti–Ti pairs at 3.15 Å and all at 7.36 Å", "energy_meV_per_magnetic_atom": 58}, {"order": "spins opposed in all of the Ti–Ti pairs at 3.15 Å and none at 7.36 Å (0.4 μB on Ti)", "energy_meV_per_magnetic_atom": 173}]}, "ground_state": {"method": "r²SCAN", "program": "dft", "energy_above_hull_meV_per_atom": 31}, "notes_on_the_results": {"notes": ["By their coarse meshes of k-points, the list's energies can be several meV off.", "The magnetic order is undecided, since the lowest states are too close to rank with confidence. One of them has a net moment of 3.1 μB per formula unit, and the values are for another. Spins are parallel out to 6.06 Å, and opposed in all of the Ti–Ti pairs at 7.42 Å and in none at 7.98 Å. The spins form (001) layers 0.9 to 7.4 Å apart, two up and two down.", "This is the lowest state found from ten collinear starts. The list's distances and energies, per Ti, are from rougher runs with fewer k-points, on the structure relaxed from parallel spins. With the two compared states relaxed and with the full k-points, this state lies 1.2 meV per Ti below parallel spins. The list leaves out further states, from +70 up."]}}